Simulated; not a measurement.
{"formula": "Fr2PdBr6", "space_group": "Fm-3m", "property": "Bader charges", "method": {"name": "r²SCAN+rVV10, with Bader's analysis of the density", "program": "our DFT code", "known_error": "In our tests on over 100 crystals, our DFT code's and VASP's mean charges of an element differed by 0.01 e in the median, and by about 0.3 e at most, in perchlorates, where our DFT code's match a calculation with all the electrons."}, "notes": ["A Bader charge is not an oxidation state: in a salt it's usually smaller, and in an alloy it also counts how the atoms share the space.", "Our own script averages the atoms' charges, and gives any maximum of the density on a bond between two like atoms of a non-metal or metalloid to those atoms.", "The values leave out spin–orbit coupling.", "The remaining notes are on the crystal's structure and ground state.", "Rough estimates, from structures that learned potentials relaxed, put some other structures of this formula higher, and DFT didn't calculate them.", "Nearly all the compounds of Fr from which the hull is built are copies of like elements' compounds, so a missing competing phase is likelier than usual."], "caution": "The crystal's structure or ground state is in some doubt; see the notes after the results.", "values": {"mean_charges_e": {"Fr": 0.85, "Pd": 0.73, "Br": -0.41}, "mean_basin_volumes_Å3": {"Fr": 39.7, "Pd": 14.2, "Br": 35.3}}, "structure": {"cell": {"a": 10.712}, "sites": [["Fr", "8c", 0.25, 0.25, 0.25], ["Pd", "4a", 0, 0, 0], ["Br", "24e", 0.2329, 0, 0]], "relaxed_in": "r²SCAN+rVV10", "starting_structure": "a guess, made by putting other elements into another crystal's structure, with its cell estimated from like compounds, by learned potentials and a fit to DFT's volumes"}, "ground_state": {"method": "r²SCAN+rVV10", "program": "our DFT code", "energy_above_hull_meV_per_atom": 0, "magnetic_order": "none"}, "notes_on_the_results": {"notes": ["The remaining notes are on the crystal's structure and ground state.", "In our tests on compounds of Rh, Ir, Pd, Pt or Au with oxygen or a halogen, so narrow a gap in r²SCAN+rVV10 was typically 45 to 65% narrower than HSE06's, which may itself be too wide."]}, "run_times": {"this_property": ["Our DFT code, r²SCAN+rVV10 single point with Bader charges (9 atoms, 5×5×5 k-mesh): 30 s on 4 vCPUs (Intel Xeon)."]}}